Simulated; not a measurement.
{"formula": "CrFe4Co10Ge5", "space_group": "R-3m", "property": "magnetocrystalline anisotropy and orbital moments", "method": {"name": "r²SCAN with spin–orbit coupling, in the projected form, by second variation, summed by tetrahedra", "program": "dft", "known_error": "On 20 ferromagnetic metals in our tests, given their measured structures and orders, it had the measured easy direction for 16 and the anisotropy constant within a factor of two for 10, but another order can reverse its sign. r²SCAN has no unique form for spins that can tilt. On 60 random magnets with small cells, in the DFT code but with smearing, older PAW data and coarser k-meshes, the spin–orbit part in its multicollinear form, which we trust less, differed from the projected form's by a median of 21%, and had the other sign for 6. In the projected form, second variation came within 10% of self-consistent runs for 56 of the 58 of those that had both."}, "notes": ["The anisotropy field is 2K/M, the magnetic hardness is √(K/μ₀M²), and the bound on the energy product is for a coercivity as large as that field.", "The anisotropy is for 0 K, and includes the dipolar energy. We haven't tested the orbital moments against measurements.", "An element's sites are numbered as they come in the structure.", "The remaining notes are on the crystal's structure and ground state.", "r²SCAN can give a metal moments that are too large, or that the real one lacks, and can choose the wrong order."], "values": {"anisotropy_constant_MJ_per_m3": 0.039, "anisotropy_energy_meV_per_magnetic_atom": 0.0037, "easy_axis": "c", "direction_is_clear_of_the_k_point_error": true, "anisotropy_field_T": 0.069, "magnetic_hardness_parameter": 0.16, "bound_on_the_energy_product_kJ_per_m3": 74, "spin_magnetisation_T": 1.41, "orbital_moments_μB": {"spins along c": {"Cr": -0.011, "Fe1": 0.045, "Fe2": 0.046, "Co1": 0.042, "Co2": 0.042, "Co3": 0.041, "Co4": 0.027, "Co5": 0.043}, "spins along a": {"Cr": -0.007, "Fe1": 0.046, "Fe2": 0.045, "Co1": 0.038, "Co2": 0.042, "Co3": 0.042, "Co4": 0.031, "Co5": 0.042}}}, "structure": {"cell": {"a": 4.029, "c": 49.355}, "sites": [["Cr", "3a", 0, 0, 0], ["Fe", "6c", 0, 0, 0.2001], ["Fe", "6c", 0, 0, 0.4], ["Co", "6c", 0, 0, 0.0508], ["Co", "6c", 0, 0, 0.15], ["Co", "6c", 0, 0, 0.2499], ["Co", "6c", 0, 0, 0.3509], ["Co", "6c", 0, 0, 0.4501], ["Ge", "3b", 0, 0, 0.5], ["Ge", "6c", 0, 0, 0.1001], ["Ge", "6c", 0, 0, 0.301]], "relaxed_in": "r²SCAN", "starting_structure": "a guess, made by putting other elements into another crystal's structure, and relaxing or resizing it with learned potentials"}, "ground_state": {"method": "r²SCAN", "program": "dft", "energy_above_hull_meV_per_atom": 0, "magnetic_order": "ferromagnetic"}, "notes_on_the_results": {"notes": ["Spin–orbit coupling is added to the collinear state by second variation. In r²SCAN the spin moments within atomic spheres are Cr 2.43, Fe1 3.10, Fe2 3.07, Co1 1.42, Co2 1.51, Co3 1.50, Co4 1.18, Co5 1.51 μB. The magnetic atoms are taken to be those of Cr, Fe1, Fe2, Co1, Co2, Co3, Co4 and Co5.", "The easy axis is c. Spins at right angles to it, along a, cost 0.0037 meV per magnetic atom more, so K = 0.0389 MJ/m³, to within about 0.0011 from the k-points and how they are summed.", "In meV per magnetic atom, the energy along a less that along c is made of +0.0043 from spin–orbit coupling in second variation with smearing, +0.0001 from removing the smearing and −0.0006 from the dipolar fields between the atoms (without a sample's shape). Half the change in each element's spin–orbit energy is Cr +0.0027, Fe +0.0018, Co +0.0000, Ge −0.0001. That splits what two elements cause together equally between them, and would add up to the first part if second order were exact.", "Orbital moments are means over a site's atoms, projected on orthogonalised (Löwdin) atomic orbitals, in second variation, and positive where parallel to the atom's spin.", "The dipolar part is summed over the spin density of the run without spin–orbit coupling. It leaves out each atom's field on itself, taking an atom to be all the points that lie nearest to it.", "In its projected form, r²SCAN sees the spin density only along the direction that is being tested, so a tilt of the spins away from that direction has no exchange field.", "The finest k-mesh has 1,568 points. The directions' energies are summed on it by tetrahedra, which have no smearing but converge more slowly with the k-mesh. The density, the spin and orbital moments and the elements' shares have a Gaussian smearing of 0.1 eV. The PAW data and the cutoff, of 561 eV, are the defaults of the DFT code."]}, "run_times": {"this_property": ["r²SCAN single point (20 atoms, 196 k-points, spin-polarised): 31 s on 8 vCPUs (Intel Xeon).", "NumPy and SciPy, dipolar sum over the spin density: 10 s on 8 vCPUs (Intel Xeon).", "r²SCAN single point with force-theorem magnetic anisotropy, continued from the converged state, 2 runs (20 atoms, 196 k-points, spin-polarised): 85 s and 5.0 min (1,568-point k-mesh for the non-self-consistent bands) on 8 vCPUs (Intel Xeon).", "Together these used 57 vCPU-minutes."]}}